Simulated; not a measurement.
{"formula": "ZnMnAl4Se8", "space_group": "C2", "property": "Bader charges", "method": {"name": "r²SCAN, with Bader's analysis of the density", "program": "our DFT code", "known_error": "In our tests on over 100 crystals, our DFT code's and VASP's mean charges of an element differed by 0.01 e in the median, and by about 0.3 e at most, in perchlorates, where our DFT code's match a calculation with all the electrons."}, "notes": ["Sites are numbered by element in the order of the structure's list, and are given only where an element's atoms differ by 0.05 e or more.", "A Bader charge is not an oxidation state: in a salt it's usually smaller, and in an alloy it also counts how the atoms share the space.", "Our own script averages the atoms' charges, and gives any maximum of the density on a bond between two like atoms of a non-metal or metalloid to those atoms.", "The remaining notes are on the crystal's structure and ground state.", "r²SCAN can choose the wrong magnetic order, or give one to a crystal that really has none."], "caution": "The crystal's structure or ground state is in some doubt; see the notes after the results.", "structure": {"cell": {"a": 7.966, "b": 10.873, "c": 7.969, "beta": 89.98}, "sites": [["Zn", "2a", 0, 0, 0], ["Mn", "2b", 0, 0.5009, 0.5], ["Al", "2a", 0, 0.5012, 0], ["Al", "2b", 0, 0.9996, 0.5], ["Al", "4c", 0.2494, 0.7504, 0.247], ["Se", "4c", 0.0031, 0.1305, 0.2554], ["Se", "4c", 0.0057, 0.6341, 0.7608], ["Se", "4c", 0.2402, 0.8665, 0.5027], ["Se", "4c", 0.2437, 0.3704, 0.0057]], "relaxed_in": "r²SCAN", "starting_structure": "a guess, made by putting other elements into another crystal's structure, and relaxing or resizing it with learned potentials"}, "values": {"mean_charges_e": {"Zn": 0.84, "Mn": 1.14, "Al": 2.22, "Se": -1.36}, "charges_of_unlike_sites_e": {"Se1": -1.32, "Se2": -1.4, "Se3": -1.4, "Se4": -1.32}, "mean_basin_volumes_Å3": {"Zn": 14.9, "Mn": 15.2, "Al": 6.3, "Se": 36.2}}, "ground_state": {"method": "r²SCAN", "program": "our DFT code", "energy_above_hull_meV_per_atom": 1, "magnetic_order": "antiferromagnetic"}, "notes_on_the_results": {"notes": ["The remaining notes are on the crystal's structure and ground state.", "Without a U, the gap in r²SCAN of a compound with moments on an open d shell can be several times too narrow."]}, "run_times": {"this_property": ["Our DFT code, r²SCAN single point with Bader charges (28 atoms, 64 k-points, spin-polarised): 2.2 min on 16 vCPUs (AMD EPYC)."]}}